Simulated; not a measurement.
{"material": "Fd-3m LiGa(111) on R-3m CaUO₄(01-12)", "family": "metals on semiconductors and insulators", "design": {"substrate": "CaUO4", "film": "LiGa", "fit": 1}, "method": "One abrupt interface between two stoichiometric slabs in vacuum, at 0 K, with the film strained to the substrate. Indices are on the axes of each space group's standard setting. Each crystal was relaxed beforehand in r²SCAN+rVV10 in VASP. The learned potential PET-MAD ranked its faces and endings, and with D3 chose the arrangement, and but for magnetic metals and some other magnets set the film's thinning and inner displacements and each slab's far face, which DFT holds as they are. r²SCAN+rVV10 in our DFT code (PAW, 480 eV, dipole correction) relaxed up to 6 Å on each side of the interface, and the same atoms of each slab alone, for up to three pairs of endings. The values are those of the pair with the highest work of separation less the cost of its two cuts, which is the potential's less what the bare slabs gain in DFT. Band edges are those of the unstrained bulk crystals in HSE06, plus any spin–orbit shift from r²SCAN in VASP, lined up by the atoms' potentials in each slab's middle, and followed to the interface along any field there.", "check_against_measurements": {"summary": "The barriers were compared with published measurements on 249 pairs, whatever face was measured and with a pair's two barriers related by its measured gap, and were 0.45 eV off for electrons and 0.53 for holes (root mean square), with the largest misses on wide gaps. Their differences between two substrates under one metal beat predicting none, though for electrons only narrowly without the gaps of over 5 eV, but those between two metals on one substrate didn't: they were 0.44 eV off against 0.38, though 70% of those measured at 0.2 eV or more had the right sign. The works were compared with those of 62 pairs, mostly from liquid drops on ceramics or glass and then raised by 28% (the median by which the solid metals' calculated surface energies exceed their liquids' measured surface tensions), and were 0.76 J/m² too high on average, most of all on nitrides, SiC and diamond, and their differences were worse than predicting none (1.04 against 0.54 J/m²). The dipole is unchecked. Where two metals' barriers were calculated to differ by 0.65 eV or more, the measured difference was typically a third of that, so a ranking of metals is the calculation's, and may not hold in real contacts. The 25 electron barriers that were calculated at 0.6 eV or less, with 1.5 eV or more for holes, were 0.5 eV too low on average. About a fifth of the library was added after this comparison: most of its magnets, ordered alloys and semimetals, every crystal of over 24 atoms, and those with Pr, Nd or a noble gas. Eleven electron barriers with those metals, seven of them Cr's, were then 0.77 eV off, or 0.43 without Cr on BN, which was 2.2 eV too low. Three more were stopped unfinished.", "properties": {"electron barrier": {"bar": "missed, with an error in a change of substrate of 0.63 eV, against a bar of 0.40 and 1.31 for predicting no change", "least_change_taken_as_resolved": "0.65 eV"}, "hole barrier": {"bar": "missed, with an error in a change of substrate of 0.80 eV, against a bar of 0.40 and 1.71 for predicting no change", "least_change_taken_as_resolved": "0.8 eV"}}, "failed": {"a barrier's change between two metals on one substrate": "an error of 0.44 eV, against a bar of 0.40 and 0.38 for predicting no change", "work of separation": "an error in a change of 1.04 J/m², against a bar of 0.45 and 0.54 for predicting no change"}}, "known_limit": "Against measurements of liquid metals on crystals with a gap, this method's works of separation did worse than predicting no change. They are those of ideal, clean faces, and can be many times the measured ones, above all on diamond, SiC and nitrides.", "warnings": ["Nothing tests how far the two crystals would react in time, or whether this interface could be grown. Other faces, endings or oxygen contents can give very different values."], "caution": "Some of these results are doubtful; see the notes after them.", "substrate": {"formula": "CaUO4", "space_group": "R-3m", "lattice_lengths_A": [3.857, 3.857, 17.635], "face": "(01-12)", "cells_in_the_ending": 1, "outer_planes_before_relaxing": "O₂, CaU at 0.9 Å, O₂ at 1.6 Å", "on_the_relaxed_bare_face": "each element's outermost atom lies at a depth of 0.0 Å for O, 0.9 Å for U and 0.9 Å for Ca", "hse06_gap_eV": 3.59, "r2scan_rvv10_gap_without_spin_orbit_coupling_eV": 2.54, "spin_orbit_coupling_included": true, "bare_ionisation_energy_eV": 7.55, "bare_electron_affinity_eV": 3.96}, "film": {"formula": "LiGa", "space_group": "Fd-3m", "lattice_lengths_A": [6.139, 6.139, 6.139], "face": "(111)", "cells_in_the_ending": 1, "outer_planes_before_relaxing": "Li, Ga at 0.9 Å, Ga at 1.8 Å, Li at 2.7 Å", "on_the_relaxed_bare_face": "each element's outermost atom lies at a depth of 0.0 Å for Li and 1.1 Å for Ga", "note": "The lattice lengths are the unstrained crystal's, and the bare levels the strained film's.", "bare_work_function_eV": 3.13}, "fit": "3 cells of LiGa(111) on 2 of CaUO₄(01-12), with [11-2] along [20-2-1], in 48.5 Å² and 120 atoms; the film is strained by +2.6% and −3.5% in the plane and +0.1% along its normal", "values": {"electron_barrier_eV": 0.47, "hole_barrier_eV": 3.11, "work_of_separation_J_per_m2": 1.06, "shortest_distance_across_A": 1.83, "interface_dipole_eV": -1.3}, "standard_errors": {}, "definitions": {"electron_barrier_eV": "The substrate's conduction edge less the Fermi level.", "hole_barrier_eV": "The Fermi level less the substrate's valence edge.", "work_of_separation_J_per_m2": "The energy to part the interface into two relaxed slabs, with the film still strained.", "shortest_distance_across_A": "The shortest distance between an atom of the substrate and one of the film.", "interface_dipole_eV": "How far joining raises the film's levels against the substrate's, from where a common vacuum level puts them."}, "search": ["the learned potential PET-MAD, with D3's dispersion, relaxed 32 placings, and has a work of separation of 1.53 J/m² for this one", "CaUO₄ ends, before relaxing and in one cell of its face, in O₂, CaU at 0.9 Å, O₂ at 1.6 Å", "LiGa ends, before relaxing and in one cell of its face, in Li, Ga at 0.9 Å, Ga at 1.8 Å, Li at 2.7 Å"], "other_endings": [], "bonding": "shortest distance across 1.83 Å (Li–O, the film's atom first); contacts within 1.17 times their covalent radii and 0.7 Å of both atoms' shortest: Li–O 10.3 per nm² at 1.83–1.97 Å, Ga–O 2.1 per nm² at 1.94 Å", "structure": {"cell_A": [[3.857, 6.286, 0.0], [-3.857, 6.286, 0.0], [0.0, 0.0, 46.08]], "symbols": "O O Ca U O O O O Ca U O O O O Ca U O O O O Ca U O O O O Ca U O O O O Ca U O O O O Ca U O O O O Ca U O O O O Ca U O O O O Ca U O O O O Ca U O O O O Ca U O O Li Ga Ga Li Li Ga Ga Li Li Ga Ga Li Li Ga Ga Li Li Ga Ga Li Li Ga Ga Li Li Ga Ga Li Li Ga Ga Li Li Ga Ga Li Li Ga Ga Li Li Ga Ga Li Li Ga Ga Li", "substrate_atoms": 72, "positions_from_the_learned_potential_A": [[-1.92, 8.9, 6.55], [-0.0, 5.2, 6.66], [-1.93, 6.61, 7.43], [-0.01, 3.44, 7.44], [0.0, 1.59, 8.13], [1.92, 4.39, 8.3], [-0.0, 3.75, 9.73], [-1.93, 6.51, 9.84], [-0.0, 1.53, 10.57], [1.92, 4.67, 10.55], [-1.93, 9.12, 11.27], [-0.0, 11.86, 11.41], [1.93, 5.0, 12.82], [0.0, 1.44, 12.97], [-1.93, 9.02, 13.67], [0.0, 5.88, 13.67], [0.0, 4.04, 14.37], [-1.93, 6.76, 14.53], [0.0, 6.18, 15.94], [-1.93, 8.91, 16.1], [0.0, 3.92, 16.8], [-1.93, 7.06, 16.8], [1.93, 5.22, 17.49], [-0.0, 7.94, 17.65], [-1.92, 7.35, 19.12], [-0.01, 3.83, 19.27], [1.94, 5.12, 19.92], [0.0, 1.94, 19.88], [0.01, 0.08, 20.63], [-1.85, 9.16, 20.83], [0.01, 2.23, 22.16], [2.04, 5.01, 22.5], [0.02, 0.11, 22.95], [1.8, 3.12, 23.03], [-1.99, 7.58, 23.9], [1.33, 9.84, 25.21], [1.94, 8.9, 6.55], [-0.0, 11.49, 6.66], [1.93, 6.61, 7.43], [-0.01, 9.72, 7.44], [0.0, 7.88, 8.13], [-1.93, 4.39, 8.3], [-0.0, 10.04, 9.73], [1.93, 6.51, 9.84], [-0.0, 7.82, 10.57], [-1.93, 4.67, 10.55], [1.93, 9.12, 11.27], [-0.0, 5.58, 11.41], [-1.93, 5.0, 12.82], [0.0, 7.72, 12.97], [1.93, 9.02, 13.67], [0.0, 12.16, 13.67], [0.0, 10.32, 14.37], [1.93, 6.76, 14.53], [0.0, 12.47, 15.94], [1.93, 8.91, 16.1], [0.0, 10.21, 16.8], [1.93, 7.06, 16.8], [-1.93, 5.22, 17.49], [-0.0, 1.66, 17.65], [1.92, 7.35, 19.13], [0.0, 10.12, 19.19], [-1.94, 5.12, 19.92], [-0.0, 8.28, 19.88], [0.0, 6.5, 20.81], [1.84, 9.15, 20.86], [-0.04, 8.86, 22.66], [-2.01, 5.04, 22.5], [0.04, 6.3, 23.12], [-1.86, 3.15, 23.06], [2.01, 7.55, 23.78], [0.03, 4.0, 23.99], [-0.35, 3.89, 39.53], [2.17, 8.07, 38.47], [0.86, 1.79, 37.75], [-0.46, 3.88, 36.78], [2.04, 8.07, 35.83], [0.7, 1.79, 34.94], [-0.6, 3.88, 34.06], [1.96, 8.07, 33.17], [0.67, 1.79, 32.29], [-0.62, 3.88, 31.4], [1.91, 8.09, 30.62], [0.51, 1.7, 29.7], [-0.64, 3.93, 28.62], [1.76, 8.07, 28.09], [0.3, 1.74, 27.14], [1.72, 7.94, 25.54], [3.51, 5.98, 39.53], [2.17, 3.88, 38.47], [0.86, 10.17, 37.75], [3.39, 5.98, 36.78], [2.04, 3.88, 35.83], [0.7, 10.17, 34.94], [3.26, 5.98, 34.06], [1.96, 3.88, 33.17], [0.67, 10.17, 32.29], [3.24, 5.98, 31.4], [1.94, 3.87, 30.43], [0.64, 10.19, 29.58], [3.0, 5.84, 28.23], [1.69, 3.85, 27.26], [0.55, 10.11, 26.93], [-1.53, 7.53, 25.66], [-0.35, 8.08, 39.53], [-1.69, 5.98, 38.47], [0.86, 5.98, 37.75], [-0.46, 8.07, 36.78], [-1.82, 5.98, 35.83], [0.7, 5.98, 34.94], [-0.6, 8.07, 34.06], [-1.89, 5.98, 33.17], [0.67, 5.98, 32.29], [-0.62, 8.07, 31.4], [-1.92, 5.97, 30.53], [0.6, 6.04, 29.64], [-0.88, 8.17, 28.54], [-2.11, 5.99, 27.83], [0.41, 6.11, 26.99], [-0.71, 4.11, 25.67]], "relaxed_positions_A": [[-1.92, 8.9, 6.55], [-0.0, 5.2, 6.66], [-1.93, 6.61, 7.43], [-0.01, 3.44, 7.44], [0.0, 1.59, 8.13], [1.92, 4.39, 8.3], [-0.0, 3.75, 9.73], [-1.93, 6.51, 9.84], [-0.0, 1.53, 10.57], [1.92, 4.67, 10.55], [-1.93, 9.12, 11.27], [0.0, 11.86, 11.41], [1.93, 5.0, 12.82], [0.0, 1.44, 12.97], [-1.93, 9.02, 13.67], [0.0, 5.88, 13.67], [0.0, 4.04, 14.37], [-1.93, 6.76, 14.53], [0.0, 6.18, 15.94], [-1.93, 8.91, 16.1], [0.0, 3.92, 16.8], [-1.93, 7.06, 16.8], [1.93, 5.22, 17.49], [0.0, 7.94, 17.65], [-1.91, 7.36, 19.09], [-0.01, 3.82, 19.24], [1.93, 5.12, 19.92], [-0.01, 1.95, 19.88], [-0.0, 0.09, 20.61], [-1.91, 9.16, 20.8], [0.03, 2.18, 22.18], [2.05, 4.99, 22.47], [0.02, 0.06, 22.97], [1.8, 3.09, 22.99], [-1.96, 7.55, 23.89], [1.32, 9.83, 25.18], [1.94, 8.9, 6.55], [-0.0, 11.49, 6.66], [1.93, 6.61, 7.43], [-0.01, 9.72, 7.44], [0.0, 7.88, 8.13], [-1.93, 4.39, 8.3], [-0.0, 10.04, 9.73], [1.93, 6.51, 9.84], [-0.0, 7.82, 10.57], [-1.93, 4.67, 10.55], [1.93, 9.12, 11.27], [0.0, 5.58, 11.41], [-1.93, 5.0, 12.82], [0.0, 7.72, 12.97], [1.93, 9.02, 13.67], [0.0, 12.16, 13.67], [0.0, 10.32, 14.37], [1.93, 6.76, 14.53], [0.0, 12.47, 15.94], [1.93, 8.91, 16.1], [0.0, 10.21, 16.8], [1.93, 7.06, 16.8], [-1.93, 5.22, 17.49], [0.0, 1.66, 17.65], [1.92, 7.36, 19.08], [0.01, 10.1, 19.21], [-1.92, 5.12, 19.94], [0.01, 8.27, 19.92], [0.01, 6.47, 20.77], [1.91, 9.12, 20.82], [-0.02, 8.8, 22.52], [-2.01, 5.01, 22.45], [0.04, 6.27, 23.1], [-1.86, 3.12, 23.06], [2.01, 7.52, 23.77], [0.03, 3.99, 23.96], [-0.38, 3.88, 39.61], [2.13, 8.06, 38.55], [0.83, 1.78, 37.84], [-0.5, 3.87, 36.86], [2.01, 8.06, 35.91], [0.67, 1.78, 35.03], [-0.63, 3.87, 34.15], [1.93, 8.06, 33.26], [0.64, 1.78, 32.37], [-0.65, 3.87, 31.48], [1.89, 8.08, 30.69], [0.5, 1.67, 29.77], [-0.61, 3.92, 28.67], [1.74, 8.07, 28.12], [0.31, 1.75, 27.18], [1.71, 7.93, 25.53], [3.47, 5.97, 39.61], [2.13, 3.87, 38.55], [0.83, 10.16, 37.84], [3.36, 5.97, 36.86], [2.01, 3.87, 35.91], [0.67, 10.16, 35.03], [3.22, 5.97, 34.15], [1.93, 3.87, 33.26], [0.64, 10.16, 32.37], [3.21, 5.97, 31.48], [1.92, 3.86, 30.53], [0.62, 10.19, 29.63], [2.99, 5.83, 28.25], [1.69, 3.86, 27.22], [0.54, 10.11, 26.93], [-1.53, 7.48, 25.67], [-0.38, 8.07, 39.61], [-1.72, 5.97, 38.55], [0.83, 5.97, 37.84], [-0.5, 8.06, 36.86], [-1.85, 5.97, 35.91], [0.67, 5.97, 35.03], [-0.63, 8.06, 34.15], [-1.93, 5.97, 33.26], [0.64, 5.97, 32.37], [-0.65, 8.06, 31.48], [-1.93, 5.96, 30.6], [0.61, 6.05, 29.69], [-0.9, 8.18, 28.57], [-2.1, 5.98, 27.89], [0.41, 6.1, 27.01], [-0.72, 4.1, 25.66]], "largest_force_eV_per_A": 0.023}, "notes_on_the_results": {"warnings": ["The slab of CaUO₄ carries a field, by which its levels are put 0.15 eV lower at the interface than in its middle. The values are less sure for that.", "The joined cell has rearranged, moving an atom of O in CaUO₄ by 1.9 Å and an atom of Li in LiGa by 2.6 Å, and another search could end elsewhere.", "The crystals have begun to react or mix, and the values include that. These atoms have lost at least half of their shortest bonds to their own crystal, and are bonded to the other: 1 O of CaUO₄ (from U to Ga)."]}, "run_times": ["structure search with the learned potential PET-MAD and D3 (120 atoms): 228 s on 16 vCPUs (AMD EPYC).", "r²SCAN+rVV10 potentials and edges of a bulk crystal in our DFT code (6 atoms): 7 s on 16 vCPUs (AMD EPYC).", "HSE06 band edges of a bulk crystal in our DFT code (6 atoms): 53 s on 16 vCPUs (AMD EPYC).", "r²SCAN+rVV10 relaxation of a slab in our DFT code, 2 runs (72 to 120 atoms): 818 to 7,396 s each on 16 vCPUs (Intel Xeon).", "r²SCAN+rVV10 single point of a slab in our DFT code, 2 runs (72 to 120 atoms): 622 to 4,357 s each on 16 vCPUs (Intel Xeon).", "r²SCAN+rVV10 relaxation of a slab in our DFT code (48 atoms): 123 s on 16 vCPUs (Intel Xeon).", "r²SCAN+rVV10 single point of a slab in our DFT code (48 atoms): 58 s on 16 vCPUs (Intel Xeon)."]}